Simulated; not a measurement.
{"material": "Pnnm Bi₂O₂S(110) on F-43m GaAs(100)", "family": "junctions of semiconductors and insulators", "design": {"substrate": "GaAs", "film": "Bi2O2S", "fit": 1}, "method": "One abrupt interface between two stoichiometric slabs in vacuum, at 0 K, with the film strained to the substrate. Indices are on the axes of each space group's standard setting. Each crystal was relaxed beforehand in r²SCAN+rVV10 in VASP. The learned potential PET-MAD ranked its faces and endings, and with D3 chose the arrangement, and but for magnetic metals and some other magnets set the film's thinning and inner displacements and each slab's far face, which DFT holds as they are. r²SCAN+rVV10 in our DFT code (PAW, 480 eV, dipole correction) relaxed up to 6 Å on each side of the interface, and the same atoms of each slab alone, for up to three pairs of endings. The values are those of the pair with the highest work of separation less the cost of its two cuts, which is the potential's less what the bare slabs gain in DFT. Band edges are those of the unstrained bulk crystals in HSE06, plus any spin–orbit shift, lined up by the atoms' potentials in each slab's middle, and followed to the interface along any field there. The spin–orbit shifts of Bi₂O₂S are HSE06's own, on that build. They're how far the whole zone's edges move, against the mean potential, when the coupling is turned on. The spin–orbit shifts of GaAs are from r²SCAN in VASP.", "check_against_measurements": {"summary": "The valence offsets were compared with published measurements on 103 pairs, whatever face was measured, and the conduction offsets on 40, many of them derived from measured gaps. They were 0.91 and 0.93 eV off (root mean square). Half of the valence offsets were within 0.38 eV, but 19 missed by over 1 eV, and the worst by 3.9 eV. Sorted afterwards, those with a face that is said to be made neutral by a partly filled plane, or with a warning of a field, did no better than predicting no change, and those with a gap of over 6 eV were about 1.2 eV off. The work and the dipole are unchecked. About a fifth of the library was added after this comparison: most of its magnets, ordered alloys and semimetals, every crystal of over 24 atoms, and those with Pr, Nd or a noble gas.", "properties": {"valence offset": {"bar": "missed, with a mean error in a change of 0.92 eV, against a bar of 0.35 and 1.76 for predicting no change", "least_change_taken_as_resolved": "0.95 eV"}, "conduction offset": {"bar": "missed, with a mean error in a change of 0.70 eV, against a bar of 0.35 and 1.42 for predicting no change", "least_change_taken_as_resolved": "0.95 eV"}}}, "known_limit": "Our DFT code often warns that a k-mesh, which is shifted off Γ, lacks the crystal's symmetry. For 107 bulk crystals with that warning, the HSE06 gaps were within 0.1 eV of VASP's. Its effect on the slabs is untested.", "warnings": ["Nothing tests how far the two crystals would react in time, or whether this interface could be grown. Other faces, endings or oxygen contents can give very different values."], "caution": "Some of these results are doubtful; see the notes after them.", "substrate": {"formula": "GaAs", "space_group": "F-43m", "lattice_lengths_A": [5.65, 5.65, 5.65], "face": "(100)", "cells_in_the_ending": 2, "outer_planes_before_relaxing": "Ga, As₂ at 1.4 Å, Ga₂ at 2.8 Å", "on_the_relaxed_bare_face": "each element's outermost atom lies at a depth of 0.0 Å for Ga and 0.1 Å for As", "hse06_gap_eV": 1.31, "r2scan_rvv10_gap_without_spin_orbit_coupling_eV": 1.02, "spin_orbit_coupling_included": true, "bare_ionisation_energy_eV": 4.86, "bare_electron_affinity_eV": 3.56}, "film": {"formula": "Bi2O2S", "space_group": "Pnnm", "lattice_lengths_A": [3.871, 11.922, 3.836], "face": "(110)", "cells_in_the_ending": 1, "outer_planes_before_relaxing": "Bi, BiO at 0.5 Å, O at 0.9 Å, S₂ at 1.6 Å", "on_the_relaxed_bare_face": "each element's outermost atom lies at a depth of 0.0 Å for Bi, 0.0 Å for O and 1.2 Å for S", "note": "The lattice lengths are the unstrained crystal's, and the bare levels the strained film's.", "hse06_gap_eV": 1.23, "r2scan_rvv10_gap_without_spin_orbit_coupling_eV": 1.17, "spin_orbit_coupling_included": true, "bare_ionisation_energy_eV": 5.08, "bare_electron_affinity_eV": 3.85}, "fit": "2 cells of Bi₂O₂S(110) on 6 of GaAs(100), with [001] along [01-1], in 95.8 Å² and 216 atoms; the film is strained by +4.2% and −4.4% in the plane and +0.5% along its normal", "values": {"valence_offset_eV": null, "conduction_offset_eV": null, "work_of_separation_J_per_m2": 0.62, "shortest_distance_across_A": 1.87, "interface_dipole_eV": null, "alignment": null}, "standard_errors": {}, "definitions": {"valence_offset_eV": "The film's valence edge less the substrate's.", "conduction_offset_eV": "The film's conduction edge less the substrate's.", "work_of_separation_J_per_m2": "The energy to part the interface into two relaxed slabs, with the film still strained.", "shortest_distance_across_A": "The shortest distance between an atom of the substrate and one of the film.", "interface_dipole_eV": "How far joining raises the film's levels against the substrate's, from where a common vacuum level puts them."}, "search": ["the learned potential PET-MAD, with D3's dispersion, relaxed 32 placings of 2 pairs of endings, and has a work of separation of 0.61 J/m² for this one", "GaAs(100) is made neutral by a partly filled outer plane, and ends, before relaxing and in 2 cells of its face, in Ga, As₂ at 1.4 Å, Ga₂ at 2.8 Å", "Bi₂O₂S ends, before relaxing and in one cell of its face, in Bi, BiO at 0.5 Å, O at 0.9 Å, S₂ at 1.6 Å"], "other_endings": null, "bonding": "shortest distance across 1.87 Å (O–Ga, the film's atom first); contacts within 1.17 times their covalent radii and 0.7 Å of both atoms' shortest: O–Ga 1.0 per nm² at 1.87 Å, S–Ga 1.0 per nm² at 2.32 Å, Bi–As 1.0 per nm² at 3.02 Å", "structure": {"cell_A": [[0.0, 7.99, 0.0], [-11.985, -3.995, 0.0], [0.0, 0.0, 57.6]], "symbols": "Ga As As Ga Ga As As Ga Ga As As Ga Ga As As Ga Ga As As Ga Ga As As Ga Ga As As Ga Ga As As Ga Ga As As Ga Ga As As Ga Ga As As Ga Ga As As Ga Ga As As Ga Ga As As Ga Ga As As Ga Ga As As Ga Ga As As Ga Ga As As Ga Ga As As Ga Ga As As Ga Ga As As Ga Ga As As Ga Ga As As Ga Ga As As Ga Bi O Bi O S S O Bi O Bi Bi O Bi O S S O Bi O Bi Bi O Bi O S S O Bi O Bi Bi O Bi O S S O Bi O Bi Bi O Bi O S S O Bi O Bi Bi O Bi O S S O Bi O Bi Bi O Bi O S S O Bi O Bi Bi O Bi O S S O Bi O Bi Bi O Bi O S S O Bi O Bi Bi O Bi O S S O Bi O Bi Bi O Bi O S S O Bi O Bi Bi O Bi O S S O Bi O Bi", "substrate_atoms": 96, "positions_from_the_learned_potential_A": [[-7.99, -0.0, 6.95], [-7.99, -2.29, 7.05], [-8.0, 2.29, 7.05], [-9.99, -2.0, 8.55], [-9.99, 2.0, 8.55], [-9.99, 3.99, 10.0], [-5.99, 3.99, 10.0], [-11.98, 3.99, 11.41], [-7.99, 3.99, 11.41], [-7.99, -2.0, 12.82], [-7.99, 2.0, 12.82], [-9.99, -2.0, 14.23], [-9.99, 2.0, 14.23], [-9.99, 3.99, 15.65], [-5.99, 3.99, 15.65], [-7.99, 0.0, 17.06], [-7.99, 3.99, 17.06], [-7.99, -2.0, 18.47], [-7.99, 2.0, 18.47], [-9.99, -2.0, 19.88], [-9.99, 2.0, 19.88], [-9.99, 3.99, 21.3], [-5.99, 3.99, 21.3], [-7.99, 0.01, 22.73], [-7.99, 4.01, 22.71], [-7.99, -1.99, 24.15], [-7.99, 2.02, 24.15], [-5.92, 1.99, 25.55], [-10.06, 2.0, 25.54], [-10.28, 4.01, 27.02], [-5.7, 4.01, 27.04], [-7.99, 3.99, 26.64], [-11.98, 3.99, 6.95], [-0.0, 5.7, 7.05], [-0.01, 2.29, 7.05], [-2.0, 5.99, 8.55], [-2.0, 2.0, 8.55], [-2.0, 3.99, 10.0], [-9.99, -0.0, 10.0], [-3.99, 3.99, 11.41], [-0.0, 3.99, 11.41], [-0.0, 5.99, 12.82], [-0.0, 2.0, 12.82], [-2.0, 5.99, 14.23], [-2.0, 2.0, 14.23], [-2.0, 3.99, 15.65], [-9.99, 0.0, 15.65], [0.0, 0.0, 17.06], [0.0, 3.99, 17.06], [-0.0, 5.99, 18.47], [-0.0, 2.0, 18.47], [-2.0, 5.99, 19.88], [-2.0, 2.0, 19.88], [-2.0, 3.99, 21.3], [-9.99, 0.0, 21.3], [-0.0, 7.99, 22.72], [-0.01, 3.99, 22.7], [-0.04, 5.98, 24.11], [-0.03, 2.01, 24.1], [-10.05, -1.98, 25.55], [-2.0, 1.97, 25.57], [-2.23, 3.97, 27.01], [-9.8, 0.02, 26.99], [-0.0, 3.97, 27.87], [-3.99, 3.99, 6.95], [-4.0, 1.71, 7.05], [-4.0, 6.28, 7.05], [-6.0, 2.0, 8.55], [-6.0, -2.0, 8.55], [-6.0, -0.0, 10.0], [-2.0, -0.0, 10.0], [-7.99, -0.0, 11.41], [-3.99, 0.0, 11.41], [-3.99, 2.0, 12.82], [-3.99, 5.99, 12.82], [-5.99, 2.0, 14.23], [-5.99, 5.99, 14.23], [-5.99, 0.0, 15.65], [-2.0, 0.0, 15.65], [-3.99, 3.99, 17.06], [-3.99, 0.0, 17.06], [-3.99, 2.0, 18.47], [-3.99, 5.99, 18.47], [-5.99, 2.0, 19.88], [-5.99, 5.99, 19.88], [-5.99, 0.0, 21.3], [-2.0, 0.0, 21.3], [-4.0, 3.99, 22.72], [-3.99, -0.0, 22.7], [-3.97, 1.98, 24.1], [-3.98, 6.0, 24.1], [-2.02, 6.0, 25.58], [-5.93, -1.95, 25.56], [-6.23, 0.03, 27.03], [-1.82, -0.01, 27.04], [-4.06, 0.0, 27.95], [-11.36, 0.38, 50.65], [-10.04, -1.93, 50.61], [-5.23, -1.71, 50.37], [-4.04, 0.06, 50.17], [-7.1, -0.08, 49.41], [-1.08, 5.9, 49.41], [-10.41, 0.07, 48.75], [-9.17, -1.8, 48.65], [-4.45, 6.06, 48.37], [-3.33, 0.13, 48.1], [-0.09, 4.28, 47.12], [-10.82, -1.92, 46.83], [-6.14, -1.85, 46.64], [-4.91, 0.07, 46.46], [-8.07, 0.05, 45.72], [-2.08, 5.99, 45.73], [-11.26, 0.08, 45.03], [-10.07, -1.88, 44.77], [-5.41, 6.06, 44.56], [-4.29, 0.13, 44.09], [-0.99, 0.14, 43.64], [-11.86, -1.92, 43.18], [-7.19, -1.9, 42.97], [-6.01, 0.07, 42.71], [-9.21, 0.05, 42.03], [-3.22, 5.99, 42.03], [-0.42, 4.07, 41.33], [-11.21, -1.88, 41.07], [-6.56, -1.93, 40.86], [-5.43, 0.13, 40.39], [-2.14, 0.14, 39.94], [-1.02, 6.07, 39.48], [-8.34, -1.9, 39.27], [-7.16, 0.07, 39.01], [-10.36, 0.05, 38.33], [-4.36, 5.99, 38.33], [-1.56, 0.08, 37.63], [-0.37, 2.12, 37.37], [-7.7, -1.93, 37.16], [-6.57, 0.13, 36.69], [-3.28, 0.14, 36.24], [-2.16, 6.07, 35.78], [-9.48, -1.9, 35.57], [-8.3, 0.07, 35.31], [-11.45, 0.01, 34.56], [-5.53, 5.93, 34.64], [-2.7, 0.08, 33.94], [-1.43, 6.19, 33.7], [-8.75, -1.96, 33.48], [-7.52, 0.22, 33.15], [-4.28, 0.18, 32.3], [-3.11, 6.16, 31.96], [-10.3, -1.93, 31.71], [-9.22, 0.05, 31.65], [-0.17, 3.89, 30.17], [-6.42, -2.13, 31.05], [-3.75, -0.1, 29.79], [-2.24, 6.24, 29.94], [-9.34, -1.99, 29.83], [-8.21, 0.18, 29.6], [-11.36, -3.61, 50.65], [-10.04, 2.07, 50.61], [-5.23, 2.29, 50.37], [-4.04, 4.06, 50.17], [-7.1, 3.92, 49.41], [-1.08, 1.91, 49.41], [-10.41, 4.07, 48.75], [-9.17, 2.2, 48.65], [-4.45, 2.06, 48.37], [-3.33, 4.13, 48.1], [-0.09, 0.28, 47.12], [-10.82, 2.08, 46.83], [-6.14, 2.14, 46.64], [-4.91, 4.06, 46.46], [-8.07, 4.04, 45.72], [-2.08, 1.99, 45.73], [-11.26, 4.07, 45.03], [-10.07, 2.12, 44.77], [-5.41, 2.06, 44.56], [-4.29, 4.12, 44.09], [-0.99, 4.14, 43.64], [-11.86, 2.07, 43.18], [-7.19, 2.1, 42.97], [-6.01, 4.06, 42.71], [-9.21, 4.04, 42.03], [-3.22, 1.99, 42.03], [-0.42, 0.08, 41.33], [-11.21, 2.12, 41.07], [-6.56, 2.06, 40.86], [-5.43, 4.12, 40.39], [-2.14, 4.14, 39.94], [-1.02, 2.07, 39.48], [-8.34, 2.1, 39.27], [-7.16, 4.06, 39.01], [-10.36, 4.04, 38.33], [-4.36, 1.99, 38.33], [-1.56, 4.07, 37.63], [-0.37, 6.11, 37.37], [-7.7, 2.06, 37.16], [-6.57, 4.12, 36.69], [-3.28, 4.14, 36.24], [-2.16, 2.07, 35.78], [-9.48, 2.1, 35.57], [-8.3, 4.06, 35.31], [-11.5, 4.04, 34.72], [-5.49, 1.87, 34.59], [-2.61, 4.07, 33.83], [-1.42, 2.1, 33.72], [-8.77, 2.04, 33.48], [-7.43, 4.24, 33.2], [-4.22, 4.16, 32.23], [-3.1, 1.99, 31.9], [-10.31, 2.1, 31.72], [-9.19, 4.04, 31.68], [-0.59, 0.03, 31.04], [-6.44, 1.93, 31.0], [-3.35, 4.12, 30.28], [-2.32, 2.27, 29.88], [-9.4, 2.05, 29.81], [-8.07, 4.15, 29.75]], "relaxed_positions_A": [[-7.99, -0.0, 6.95], [-7.99, -2.29, 7.05], [-8.0, 2.29, 7.05], [-9.99, -2.0, 8.55], [-9.99, 2.0, 8.55], [-9.99, 3.99, 10.0], [-5.99, 3.99, 10.0], [-11.98, 3.99, 11.41], [-7.99, 3.99, 11.41], [-7.99, -2.0, 12.82], [-7.99, 2.0, 12.82], [-9.99, -2.0, 14.23], [-9.99, 2.0, 14.23], [-9.99, 3.99, 15.65], [-5.99, 3.99, 15.65], [-7.99, 0.0, 17.06], [-7.99, 3.99, 17.06], [-7.99, -2.0, 18.47], [-7.99, 2.0, 18.47], [-9.99, -2.0, 19.88], [-9.99, 2.0, 19.88], [-9.99, 3.99, 21.3], [-5.99, 3.99, 21.3], [-7.99, 0.01, 22.72], [-7.99, 4.0, 22.71], [-7.99, -1.99, 24.15], [-7.99, 2.01, 24.15], [-5.92, 1.99, 25.54], [-10.06, 2.01, 25.55], [-10.27, 4.01, 27.07], [-5.72, 4.01, 27.05], [-8.0, 3.99, 26.59], [-11.98, 3.99, 6.95], [-0.0, 5.7, 7.05], [-0.01, 2.29, 7.05], [-2.0, 5.99, 8.55], [-2.0, 2.0, 8.55], [-2.0, 3.99, 10.0], [-9.99, -0.0, 10.0], [-3.99, 3.99, 11.41], [0.0, 3.99, 11.41], [0.0, 5.99, 12.82], [0.0, 2.0, 12.82], [-2.0, 5.99, 14.23], [-2.0, 2.0, 14.23], [-2.0, 3.99, 15.65], [-9.99, 0.0, 15.65], [0.0, 0.0, 17.06], [0.0, 3.99, 17.06], [0.0, 5.99, 18.47], [0.0, 2.0, 18.47], [-2.0, 5.99, 19.88], [-2.0, 2.0, 19.88], [-2.0, 3.99, 21.3], [-9.99, 0.0, 21.3], [-0.0, 7.99, 22.71], [-0.01, 3.99, 22.7], [-0.04, 5.98, 24.11], [-0.02, 2.0, 24.11], [-10.05, -1.99, 25.55], [-1.99, 1.98, 25.57], [-2.22, 3.97, 27.02], [-9.82, 0.02, 27.0], [-0.01, 3.97, 27.93], [-3.99, 3.99, 6.95], [-4.0, 1.71, 7.05], [-4.0, 6.28, 7.05], [-6.0, 2.0, 8.55], [-6.0, -2.0, 8.55], [-6.0, -0.0, 10.0], [-2.0, -0.0, 10.0], [-7.99, 0.0, 11.41], [-3.99, 0.0, 11.41], [-3.99, 2.0, 12.82], [-3.99, 5.99, 12.82], [-5.99, 2.0, 14.23], [-5.99, 5.99, 14.23], [-5.99, 0.0, 15.65], [-2.0, 0.0, 15.65], [-3.99, 3.99, 17.06], [-3.99, 0.0, 17.06], [-3.99, 2.0, 18.47], [-3.99, 5.99, 18.47], [-5.99, 2.0, 19.88], [-5.99, 5.99, 19.88], [-5.99, 0.0, 21.3], [-2.0, 0.0, 21.3], [-4.0, 3.99, 22.71], [-3.99, -0.0, 22.7], [-3.96, 1.98, 24.11], [-3.97, 6.0, 24.11], [-2.01, 6.0, 25.59], [-5.93, -1.96, 25.56], [-6.24, 0.03, 27.02], [-1.83, -0.01, 27.06], [-4.08, 0.01, 27.96], [-11.33, 0.38, 50.65], [-10.0, -1.93, 50.61], [-5.2, -1.71, 50.37], [-4.01, 0.06, 50.17], [-7.07, -0.08, 49.41], [-1.05, 5.9, 49.41], [-10.37, 0.07, 48.75], [-9.13, -1.8, 48.66], [-4.41, 6.06, 48.37], [-3.29, 0.13, 48.1], [-0.06, 4.28, 47.13], [-10.78, -1.92, 46.83], [-6.1, -1.86, 46.64], [-4.87, 0.06, 46.46], [-8.04, 0.04, 45.73], [-2.04, 5.99, 45.73], [-11.22, 0.08, 45.03], [-10.03, -1.88, 44.77], [-5.38, 6.05, 44.56], [-4.25, 0.13, 44.09], [-0.96, 0.14, 43.64], [-11.83, -1.92, 43.18], [-7.16, -1.9, 42.97], [-5.98, 0.07, 42.71], [-9.18, 0.04, 42.03], [-3.19, 5.99, 42.03], [-0.38, 4.07, 41.33], [-11.18, -1.88, 41.07], [-6.52, -1.94, 40.86], [-5.4, 0.13, 40.39], [-2.1, 0.14, 39.94], [-0.99, 6.07, 39.48], [-8.3, -1.9, 39.27], [-7.12, 0.07, 39.01], [-10.32, 0.04, 38.33], [-4.33, 5.99, 38.33], [-1.52, 0.08, 37.64], [-0.33, 2.12, 37.37], [-7.67, -1.94, 37.16], [-6.54, 0.13, 36.69], [-3.24, 0.14, 36.24], [-2.13, 6.07, 35.78], [-9.44, -1.9, 35.57], [-8.27, 0.07, 35.32], [-11.42, 0.0, 34.58], [-5.5, 5.94, 34.64], [-2.67, 0.08, 33.94], [-1.42, 6.19, 33.7], [-8.72, -1.96, 33.48], [-7.52, 0.2, 33.15], [-4.25, 0.18, 32.34], [-3.11, 6.16, 31.97], [-10.28, -1.94, 31.7], [-9.21, 0.05, 31.65], [-0.19, 3.85, 30.23], [-6.42, -2.13, 31.04], [-3.78, -0.11, 29.8], [-2.27, 6.26, 29.94], [-9.33, -1.99, 29.82], [-8.22, 0.13, 29.56], [-11.33, -3.62, 50.65], [-10.0, 2.06, 50.61], [-5.2, 2.29, 50.37], [-4.01, 4.05, 50.17], [-7.07, 3.92, 49.41], [-1.05, 1.91, 49.41], [-10.37, 4.06, 48.75], [-9.13, 2.2, 48.66], [-4.41, 2.06, 48.37], [-3.29, 4.12, 48.1], [-0.06, 0.28, 47.13], [-10.78, 2.07, 46.83], [-6.1, 2.14, 46.64], [-4.87, 4.06, 46.46], [-8.04, 4.04, 45.73], [-2.04, 1.99, 45.73], [-11.22, 4.07, 45.03], [-10.03, 2.12, 44.77], [-5.38, 2.06, 44.56], [-4.25, 4.12, 44.09], [-0.96, 4.13, 43.64], [-11.83, 2.07, 43.18], [-7.16, 2.09, 42.97], [-5.98, 4.06, 42.71], [-9.18, 4.04, 42.03], [-3.19, 1.99, 42.03], [-0.38, 0.08, 41.33], [-11.18, 2.12, 41.07], [-6.52, 2.06, 40.86], [-5.4, 4.12, 40.39], [-2.1, 4.13, 39.94], [-0.99, 2.07, 39.48], [-8.3, 2.09, 39.27], [-7.12, 4.06, 39.01], [-10.32, 4.04, 38.33], [-4.33, 1.99, 38.33], [-1.52, 4.07, 37.64], [-0.33, 6.11, 37.37], [-7.67, 2.06, 37.16], [-6.54, 4.12, 36.69], [-3.24, 4.13, 36.24], [-2.13, 2.07, 35.78], [-9.44, 2.09, 35.57], [-8.27, 4.06, 35.32], [-11.47, 4.03, 34.7], [-5.46, 1.88, 34.59], [-2.59, 4.07, 33.83], [-1.4, 2.13, 33.72], [-8.75, 2.03, 33.49], [-7.42, 4.21, 33.2], [-4.22, 4.17, 32.23], [-3.1, 1.99, 31.92], [-10.3, 2.09, 31.72], [-9.17, 4.02, 31.67], [-0.61, 0.03, 31.02], [-6.45, 1.98, 30.99], [-3.35, 4.12, 30.29], [-2.36, 2.26, 29.88], [-9.42, 2.02, 29.8], [-8.04, 4.1, 29.75]], "largest_force_eV_per_A": 0.075}, "notes_on_the_results": {"warnings": ["GaAs's bare levels, and so the dipole, are those of its partly filled plane, and may be far from a real surface's. So may the line-up, where the crystals hardly bond.", "The slab of Bi₂O₂S carries a field. The values are less sure for that.", "The joined cell has rearranged, moving an atom of Ga in GaAs by 1.8 Å, and another search could end elsewhere.", "The comparison with measurements had no search of the whole zone, and took every spin–orbit shift from r²SCAN, so it doesn't test how the edges of Bi₂O₂S are found here."], "why_null": "Values of other_endings, valence_offset_eV, conduction_offset_eV, interface_dipole_eV and alignment that aren't known to be sound are left out."}, "run_times": ["structure search with the learned potential PET-MAD and D3 (216 atoms): 471 s on 16 vCPUs (AMD EPYC).", "r²SCAN+rVV10 potentials and edges of a bulk crystal in our DFT code, 2 runs (2 to 10 atoms): 5 to 9 s each on 16 vCPUs (AMD EPYC, Intel Xeon).", "HSE06 band edges of a bulk crystal in our DFT code, 2 runs (2 to 10 atoms): 11 to 12 s each on 16 vCPUs (AMD EPYC, Intel Xeon).", "r²SCAN+rVV10 relaxation of a slab in our DFT code, 5 runs (96 to 216 atoms): 97 to 746 s each on 16 vCPUs (AMD EPYC).", "r²SCAN+rVV10 single point of a slab in our DFT code, 2 runs (216 atoms): 273 to 275 s each on 60 vCPUs (AMD EPYC).", "r²SCAN+rVV10 single point of a slab in our DFT code, 3 runs (96 to 120 atoms): 84 to 232 s each on 16 vCPUs (AMD EPYC, Intel Xeon).", "HSE06 band edges of GaAs, at listed points and over the zone, in our DFT code (2 atoms): 12 s on 16 vCPUs (AMD EPYC).", "HSE06 band edges of Bi₂O₂S, at listed points and over the zone, in our DFT code (10 atoms): 16 s on 16 vCPUs (AMD EPYC).", "HSE06 band edges of Bi₂O₂S over the zone, without and with spin–orbit coupling, each started from r²SCAN, in our DFT code (10 atoms): 203 s on 16 vCPUs (Intel Xeon)."]}